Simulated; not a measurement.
{"property": "local vibrational modes of a defect", "host": "Hf₀.₅Zr₀.₅O₂ in hafnia's polar orthorhombic form, with Hf and Zr in alternate (001) planes", "formula": "HfZrO4", "defect": "Mg on a site of Hf paired with N on a site of O", "symbol": "Mg_Hf–N_O", "charge": "-1", "space_group_of_the_host": "Pc", "series": ["Local modes of N on a site of O paired with another defect, in Hf₀.₅Zr₀.₅O₂ in hafnia's polar orthorhombic form, with Hf and Zr in alternate (001) planes", "Local modes of Mg_Hf–N_O in Hf₀.₅Zr₀.₅O₂ in hafnia's polar orthorhombic form, with Hf and Zr in alternate (001) planes, by charge", "Local modes of Mg_Hf–N_O(-1) across hosts"], "method": "Every value is calculated by DFT, and not measured, in the plane-wave PAW program VASP 6.6.1, and is in the meta-GGA r²SCAN unless it's under another method's name. The cell has 96 sites, on the lattice of r²SCAN in our DFT code, with one mean-value k-point, a cutoff of 500 eV and the PAW files Hf_sv_GW, Mg, N_GW_new, O_GW_new and Zr_sv_GW. Its charge has a uniform background, and its forces no correction for that. Each run began with a rough one in PBEsol, from neutral atoms, whose mismatch in charge can set off a BRMIX warning there. The form and spin that it starts from were the lowest at this charge in HSE06, in a search of many sites, shapes and spins in our DFT code, on an earlier build, in which this charge is stable for some Fermi levels. That leaves out states whose carrier spreads into the host's bands. Such a search misses a lower form in about 4% of cases. r²SCAN relaxed that start, and moved the light atom (N#1) by ±0.02 Å along three axes. The other force constants began as the perfect supercell's in r²SCAN, with guessed springs for new bonds. Those that a local mode needs were then calculated, by further moves along it, until at least 95% of it lay along calculated moves. That analysis is by our own code. To compare methods, the screened hybrid HSE06 and the GGAs PBEsol and RPBE were each set to relax the defect in that cell, and to move it there along the highest of those modes, up to three (only the highest of a degenerate set), allowing for a small change in their shape. All keep that one lattice. Each method's own would change its values. There is no dispersion term, spin–orbit coupling, temperature or zero-point expansion of the lattice.", "lab_check": "For modes of heavier atoms, r²SCAN passed a check against 45 measured lines in semiconductors, with none in an oxide. It found no mode for one. Its harmonic values of the rest were 2.0% off on average and 9% at worst, and its changes between defects in one host were 8% off, with the right sign in 269 of the 270 that were over 3%. HSE06 was about 2% off, and PBEsol and RPBE 3 to 4% too low. Over both H and heavier atoms, 45 isotope shifts were 4.6% off. Most of the measured lines were read in abstracts, reviews and tables, and no mode in a gap of the host's bands was among them.", "known_error": "In 95 defects in oxides, nitrides and other crystals with wide gaps, a cell of about twice this size changed local modes by 0.5% on average and 2.6% at most, but for one that relaxed otherwise. A 2×2×2 k-mesh changed those of about 120 defects by 0.2% on average and 3% at most. Harder PAW files at 950 eV changed 115 defects' modes by 0.5% on average and 7% at most. Moving every atom changed three defects' by at most 0.2%. A mode near a band's edge can count as local in one cell and not in another, and one can be missed if it's weakly localised, above all in a gap, or if it lies mostly on a displaced neighbour. Under 1,000 cm⁻¹ HSE06's values, which come from its forces, are now and then rough. ", "definitions": "A local mode here lies outside the perfect crystal's phonon bands (over 1% above their top, or in a gap and 2.5% clear of them), and has at least 30% of its kinetic energy on the light atoms and their neighbours. The defect's other atoms may have modes of their own, which are given apart, and only where they were calculated and lie over 2% above the bands. The point group is that of the atoms within about 3 Å of the defect, to 0.05 Å. Modes that it makes degenerate are given as one, at their mean, since the cell's shape and its k-points can split them, and can lower the point group too. Wavenumbers are harmonic unless they're called anharmonic, and are for each element's commonest isotope. Whether a mode shows in infrared absorption or Raman scattering isn't calculated. A light atom's force constants and own wavenumbers are with every other atom held, along its three principal axes, and aren't lines of a spectrum. Its quartiles are those of the wavenumbers among which its kinetic energy along that axis is shared once all atoms move. Inside the host's bands these are rough, since they rest mostly on the perfect crystal's force constants, and are no sharp lines. A small v is a vacancy.", "notes": ["In the search this charge was stable over less than 0.15 eV of Fermi levels in HSE06 and not stable in r²SCAN, so it may not occur in equilibrium."], "structure_in_r²SCAN": {"shape": "One Mg lies on a 7-fold site of Hf, with 6 O at 1.97 to 2.42 Å and 1 N at 2.26 Å. One N lies 0.46 Å from a 3-fold site of O, with 1 O at 1.52 Å, 1 Hf at 2.11 Å, 2 Zr at 2.19 to 2.72 Å and 1 Mg at 2.26 Å. Those two atoms are 2.26 Å apart. Of the host's other atoms, these have drawn apart: O–Hf from 2.14 to 3.09 Å.", "point_group": "C1", "atoms_Å": {"N#1": "0.000 0.000 0.000", "O#2": "-1.497 0.230 0.068", "Hf#3": "1.208 1.487 0.883", "Zr#4": "0.811 -1.236 -1.619", "Mg#5": "-1.343 -1.464 1.069", "Zr#6": "-1.589 1.422 -1.687"}, "largest_force_left_eV/Å": 0.007}, "electrons_in_r²SCAN": {"net_spin_μB": 0, "least_gap_within_one_spin_at_the_k_point_eV": 3.48, "energies_of_other_net_spins_above_it_unrelaxed_eV": {"2 μB": 3.21}}, "top_of_the_host's_phonon_bands_in_r²SCAN": "784 cm⁻¹, from the force constants of a perfect cell of 144 sites. Those lack the long-range field of the longest longitudinal optical waves, which may lie higher, or in a gap. Without that field a gap among the optical bands can also close, and a mode in it then isn't listed.", "local_modes": [{"r²SCAN_wavenumber_cm⁻¹": 813, "degeneracy": 1, "lies": "4% above the host's phonon bands, but so near them that the longest longitudinal optical waves, which the cell lacks, may reach it", "motion": "It mainly stretches O#2–N#1.", "shares_of_its_kinetic_energy": {"N#1": 0.61, "O#2": 0.34}, "moves_for_a_longest_of_1": {"N#1": "0.99 0.13 0.01", "O#2": "-0.68 0.14 -0.03", "Mg#5": "0.00 -0.06 0.03"}, "changes_of_bonds_with_those_moves": {"N#1–O#2": 1.65, "N#1–Hf#3": -0.69, "N#1–Zr#4": -0.31, "N#1–Mg#5": 0.72, "N#1–Zr#6": 0.51}, "isotopes_in_r²SCAN": [{"change": "¹⁵N in place of ¹⁴N at N#1", "wavenumber_cm⁻¹": 796, "shift_cm⁻¹": -16.3}, {"change": "¹⁸O in place of ¹⁶O at O#2", "wavenumber_cm⁻¹": 798, "shift_cm⁻¹": -14.7}], "by_method_cm⁻¹": {"r²SCAN": 813, "HSE06": 897, "PBEsol": 836, "RPBE": 788}, "methods'_range_as_%_of_their_mean": 13.2}], "light_atoms_in_r²SCAN": [{"atom": "N#1", "neighbours_Å": {"O#2": 1.516, "Hf#3": 2.11, "Zr#4": 2.192, "Mg#5": 2.256, "Zr#6": 2.719}, "principal_axes": [{"axis": "-0.92 -0.37 -0.16", "force_constant_eV/Å²": 23.8, "own_wavenumber_cm⁻¹": 680, "quartiles_cm⁻¹": [430, 810, 810]}, {"axis": "-0.39 0.73 0.56", "force_constant_eV/Å²": 17.7, "own_wavenumber_cm⁻¹": 586, "quartiles_cm⁻¹": [470, 610, 680]}, {"axis": "0.09 -0.57 0.82", "force_constant_eV/Å²": 6.6, "own_wavenumber_cm⁻¹": 358, "quartiles_cm⁻¹": [260, 310, 420]}]}], "bonds_by_method_Å": {"N#1–O#2": {"r²SCAN": 1.516, "HSE06": 1.482, "PBEsol": 1.491, "RPBE": 1.526}}, "host_crystal": {"primitive_cell_Å": ["0.0000 5.0511 0.0000", "-0.0077 0.0000 5.0781", "5.2654 0.0000 -0.0080"], "supercell_matrices": {"96 sites": [[0, 0, 2], [1, 2, 0], [-2, 0, 1]]}}, "run_times": ["r²SCAN relaxation, force constants and local modes, in VASP, in the small cell (96 atoms): 2,051 s on 16 vCPUs (AMD EPYC).", "HSE06 relaxation and displacements, in VASP, in the small cell (96 atoms): 5,887 s on 32 vCPUs (Intel Xeon).", "PBEsol relaxation and displacements, in VASP, in the small cell (96 atoms): 750 s on 16 vCPUs (AMD EPYC).", "RPBE relaxation and displacements, in VASP, in the small cell (96 atoms): 793 s on 16 vCPUs (AMD EPYC).", "r²SCAN single point at another spin, in VASP, in the small cell (96 atoms): 410 s on 16 vCPUs (Intel Xeon)."]}